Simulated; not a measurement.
{"formula": "EuB8O11(OH)4", "space_group": "P2_1", "property": "a calculation that gave no result", "of": {"calculation": "Bader's analysis"}, "method": {"name": "Bader's analysis, for the crystal as relaxed in r²SCAN", "program": "dft"}, "notes": ["The remaining notes are on the crystal's structure and ground state.", "r²SCAN can make the volume of a compound of divalent Eu 5% too small.", "r²SCAN puts europium's filled 4f states too high, so the real gap may be much wider than r²SCAN's.", "r²SCAN can choose the wrong magnetic order, or give one to a crystal that really has none."], "caution": "The crystal's structure or ground state is in some doubt; see the notes after the results.", "structure": {"cell": {"a": 7.615, "b": 8.199, "c": 9.896, "beta": 108.17}, "sites": [["Eu", "2a", 0.1207, 0.0081, 0.2816], ["H", "2a", 0.3148, 0.4658, 0.9015], ["H", "2a", 0.3879, 0.9906, 0.108], ["H", "2a", 0.3909, 0.9277, 0.5756], ["H", "2a", 0.3617, 0.4567, 0.1764], ["B", "2a", 0.0084, 0.6738, 0.4838], ["B", "2a", 0.0357, 0.6632, 0.022], ["B", "2a", 0.1047, 0.9147, 0.9078], ["B", "2a", 0.1073, 0.9139, 0.6479], ["B", "2a", 0.1173, 0.6151, 0.2811], ["B", "2a", 0.3992, 0.9129, 0.8522], ["B", "2a", 0.385, 0.5049, 0.7255], ["B", "2a", 0.3915, 0.5011, 0.4745], ["O", "2a", 0.0096, 0.7615, 0.6011], ["O", "2a", 0.0354, 0.9879, 0.7606], ["O", "2a", 0.0329, 0.7507, 0.9044], ["O", "2a", 0.0478, 0.0141, 0.0069], ["O", "2a", 0.0823, 0.0277, 0.5317], ["O", "2a", 0.0828, 0.7275, 0.3832], ["O", "2a", 0.1144, 0.7141, 0.1584], ["O", "2a", 0.2611, 0.4744, 0.7983], ["O", "2a", 0.3074, 0.9163, 0.9503], ["O", "2a", 0.3075, 0.8878, 0.7117], ["O", "2a", 0.2947, 0.5316, 0.3362], ["O", "2a", 0.3119, 0.5188, 0.5808], ["O", "2a", 0.4297, 0.947, 0.4905], ["O", "2a", 0.4292, 0.0223, 0.2103], ["O", "2a", 0.4131, 0.4373, 0.099]], "relaxed_in": "r²SCAN", "starting_structure": "a guess, made by putting other elements into another crystal's structure, and relaxing or resizing it with learned potentials"}, "ground_state": {"method": "r²SCAN", "program": "dft", "energy_above_hull_meV_per_atom": 0, "magnetic_order": "ferromagnetic", "kind_of_order_is_decided_in_this_method": false}, "notes_on_the_results": {"notes": ["The DFT code has no result, since this run didn't finish.", "The remaining notes are on the crystal's structure and ground state.", "The magnetic order is undecided, since the lowest states are too close to rank with confidence."]}, "run_times": {"this_calculation": ["r²SCAN single point with Bader charges, stopped by an error, 3 runs (56 atoms, 72 k-points, spin-polarised): 11 to 17 min each on 16 vCPUs (Intel Xeon), summing to 41 min."]}}